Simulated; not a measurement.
{"material": "I4/mmm TiGa₃(001) on P-3m1 Sm₂O₂S(01-11)", "family": "metals on semiconductors and insulators", "design": {"substrate": "Sm2O2S", "film": "TiGa3", "fit": 1}, "method": "One abrupt interface between two stoichiometric slabs in vacuum, at 0 K, with the film strained to the substrate. Indices are on the axes of each space group's standard setting. Each crystal was relaxed beforehand in r²SCAN+rVV10 in VASP. The learned potential PET-MAD ranked its faces and endings, and with D3 chose the arrangement, and but for magnetic metals and some other magnets set the film's thinning and inner displacements and each slab's far face, which DFT holds as they are. r²SCAN+rVV10 in our DFT code (PAW, 480 eV, dipole correction) relaxed up to 6 Å on each side of the interface, and the same atoms of each slab alone, for up to three pairs of endings. The values are those of the pair with the highest work of separation less the cost of its two cuts, which is the potential's less what the bare slabs gain in DFT. Band edges are those of the unstrained bulk crystals in HSE06, plus any spin–orbit shift from r²SCAN in VASP, lined up by the atoms' potentials in each slab's middle, and followed to the interface along any field there.", "check_against_measurements": {"summary": "The barriers were compared with published measurements on 249 pairs, whatever face was measured and with a pair's two barriers related by its measured gap, and were 0.45 eV off for electrons and 0.53 for holes (root mean square), with the largest misses on wide gaps. Their differences between two substrates under one metal beat predicting none, though for electrons only narrowly without the gaps of over 5 eV, but those between two metals on one substrate didn't: they were 0.44 eV off against 0.38, though 70% of those measured at 0.2 eV or more had the right sign. The works were compared with those of 62 pairs, mostly from liquid drops on ceramics or glass and then raised by 28% (the median by which the solid metals' calculated surface energies exceed their liquids' measured surface tensions), and were 0.76 J/m² too high on average, most of all on nitrides, SiC and diamond, and their differences were worse than predicting none (1.04 against 0.54 J/m²). The dipole is unchecked. Where two metals' barriers were calculated to differ by 0.65 eV or more, the measured difference was typically a third of that, so a ranking of metals is the calculation's, and may not hold in real contacts. The 25 electron barriers that were calculated at 0.6 eV or less, with 1.5 eV or more for holes, were 0.5 eV too low on average. About a fifth of the library was added after this comparison: most of its magnets, ordered alloys and semimetals, every crystal of over 24 atoms, and those with Pr, Nd or a noble gas. Eleven electron barriers with those metals, seven of them Cr's, were then 0.77 eV off, or 0.43 without Cr on BN, which was 2.2 eV too low. Three more were stopped unfinished.", "properties": {"electron barrier": {"bar": "missed, with an error in a change of substrate of 0.63 eV, against a bar of 0.40 and 1.31 for predicting no change", "least_change_taken_as_resolved": "0.65 eV"}, "hole barrier": {"bar": "missed, with an error in a change of substrate of 0.80 eV, against a bar of 0.40 and 1.71 for predicting no change", "least_change_taken_as_resolved": "0.8 eV"}}, "failed": {"a barrier's change between two metals on one substrate": "an error of 0.44 eV, against a bar of 0.40 and 0.38 for predicting no change", "work of separation": "an error in a change of 1.04 J/m², against a bar of 0.45 and 0.54 for predicting no change"}}, "known_limit": "Against measurements of liquid metals on crystals with a gap, this method's works of separation did worse than predicting no change. They are those of ideal, clean faces, and can be many times the measured ones, above all on diamond, SiC and nitrides. Where our DFT code holds a lanthanide's 4f shell in the core, it uses pslibrary's PAW files with an added f projector. That projector was set by agreement with VASP, so a repeat in VASP isn't wholly independent.", "warnings": ["The 4f electrons of Sm are held in the core, as for a trivalent atom, by pslibrary's PAW files with an added f projector that was set by agreement with VASP.", "Nothing tests how far the two crystals would react in time, or whether this interface could be grown. Other faces, endings or oxygen contents can give very different values."], "substrate": {"formula": "Sm2O2S", "space_group": "P-3m1", "lattice_lengths_A": [3.892, 3.892, 6.72], "face": "(01-11)", "cells_in_the_ending": 1, "outer_planes_before_relaxing": "O, SmS at 0.8 Å, Sm at 1.0 Å, O at 1.8 Å", "on_the_relaxed_bare_face": "each element's outermost atom lies at a depth of 0.0 Å for O, 0.6 Å for Sm and 0.6 Å for S", "hse06_gap_eV": 3.93, "r2scan_rvv10_gap_without_spin_orbit_coupling_eV": 3.23, "spin_orbit_coupling_included": true, "bare_ionisation_energy_eV": 5.82, "bare_electron_affinity_eV": 1.89}, "film": {"formula": "TiGa3", "space_group": "I4/mmm", "lattice_lengths_A": [3.751, 3.751, 8.709], "face": "(001)", "cells_in_the_ending": 1, "outer_planes_before_relaxing": "TiGa, Ga₂ at 2.2 Å", "on_the_relaxed_bare_face": "each element's outermost atom lies at a depth of 0.0 Å for Ga and 0.4 Å for Ti", "note": "The lattice lengths are the unstrained crystal's, and the bare levels the strained film's.", "bare_work_function_eV": 4.25}, "fit": "4 cells of TiGa₃(001) on 2 of Sm₂O₂S(01-11), with [100] along [2-1-10], in 58.5 Å² and 108 atoms; the film is strained by +3.8% and +0.2% in the plane and −1.0% along its normal", "values": {"electron_barrier_eV": 0.91, "hole_barrier_eV": 3.02, "work_of_separation_J_per_m2": 1.65, "shortest_distance_across_A": 1.93, "interface_dipole_eV": 1.45}, "standard_errors": {}, "definitions": {"electron_barrier_eV": "The substrate's conduction edge less the Fermi level.", "hole_barrier_eV": "The Fermi level less the substrate's valence edge.", "work_of_separation_J_per_m2": "The energy to part the interface into two relaxed slabs, with the film still strained.", "shortest_distance_across_A": "The shortest distance between an atom of the substrate and one of the film.", "interface_dipole_eV": "How far joining raises the film's levels against the substrate's, from where a common vacuum level puts them."}, "search": ["the learned potential PET-MAD, with D3's dispersion, relaxed 32 placings of 2 pairs of endings, and has a work of separation of 1.94 J/m² for this one", "Sm₂O₂S ends, before relaxing and in one cell of its face, in O, SmS at 0.8 Å, Sm at 1.0 Å, O at 1.8 Å", "TiGa₃ ends, before relaxing and in one cell of its face, in TiGa, Ga₂ at 2.2 Å", "the potential has no spin, and was given Y in place of Sm"], "other_endings": ["in the same DFT with TiGa₃ ending in Ga₂, TiGa at 2.2 Å, which ranks 0.79 J/m² behind: electron barrier 1.47 eV, hole barrier 2.47 eV, dipole +1.19 eV and work of separation 0.89 J/m², with a bare work function of 4.55 eV for TiGa₃ and Ga–O nearest across (its joined cell's furthest atom, of Ga, moved 0.31 Å)"], "bonding": "shortest distance across 1.93 Å (Ti–O, the film's atom first); contacts within 1.17 times their covalent radii and 0.7 Å of both atoms' shortest: Ti–O 3.4 per nm² at 1.93 Å, Ti–S 3.4 per nm² at 2.64 Å, Ga–Sm 6.8 per nm² at 3.07–3.14 Å", "structure": {"cell_A": [[3.892, 0.0, 0.0], [0.0, 15.036, 0.0], [0.0, 0.0, 43.2]], "symbols": "O Sm S Sm O O Sm S Sm O O Sm S Sm O O Sm S Sm O O Sm S Sm O O Sm S Sm O O Sm S Sm O O Sm S Sm O O Sm S Sm O O Sm S Sm O O Sm S Sm O O Sm S Sm O Ga Ga Ti Ga Ga Ga Ti Ga Ga Ga Ti Ga Ga Ga Ti Ga Ga Ga Ti Ga Ga Ga Ti Ga Ga Ga Ti Ga Ga Ga Ti Ga Ga Ga Ti Ga Ga Ga Ti Ga Ga Ga Ti Ga Ga Ga Ti Ga", "substrate_atoms": 60, "positions_from_the_learned_potential_A": [[3.89, 3.27, 7.27], [1.94, 2.3, 7.81], [0.0, 14.96, 7.81], [3.89, 5.28, 8.2], [1.95, 4.32, 8.88], [1.95, 1.73, 9.97], [3.89, 0.71, 10.62], [3.89, 6.01, 10.85], [1.95, 3.78, 11.02], [0.0, 2.79, 11.67], [3.89, 0.25, 12.82], [0.0, 6.73, 13.56], [1.95, 4.53, 13.71], [3.89, 2.34, 13.87], [1.95, 1.3, 14.6], [3.89, 6.26, 15.83], [1.95, 5.21, 16.57], [3.89, 3.02, 16.73], [1.95, 0.83, 16.88], [1.95, 7.3, 17.62], [1.83, 4.75, 18.78], [3.76, 3.76, 19.43], [1.9, 1.54, 19.65], [1.82, 6.83, 19.76], [3.74, 5.85, 20.44], [3.63, 3.27, 21.63], [1.7, 2.33, 22.31], [0.35, 15.0, 22.67], [3.52, 5.35, 22.61], [1.53, 4.36, 23.29], [1.95, 10.79, 7.27], [3.89, 9.81, 7.81], [1.95, 7.44, 7.81], [1.95, 12.8, 8.2], [3.89, 11.84, 8.88], [0.0, 9.25, 9.97], [1.95, 8.23, 10.62], [1.94, 13.53, 10.85], [0.0, 11.3, 11.02], [1.95, 10.31, 11.67], [1.95, 7.77, 12.82], [1.95, 14.24, 13.56], [0.0, 12.05, 13.71], [1.95, 9.86, 13.87], [0.0, 8.82, 14.6], [1.95, 13.78, 15.83], [0.0, 12.73, 16.57], [1.95, 10.54, 16.73], [3.89, 8.35, 16.88], [0.0, 14.82, 17.62], [0.12, 12.27, 18.78], [2.08, 11.28, 19.43], [0.04, 9.05, 19.65], [0.13, 14.35, 19.76], [2.1, 13.36, 20.44], [2.21, 10.79, 21.63], [0.25, 9.85, 22.31], [1.59, 7.48, 22.67], [2.32, 12.87, 22.61], [0.41, 11.88, 23.28], [2.91, 7.84, 35.93], [0.97, 9.72, 35.92], [0.97, 7.83, 33.73], [2.92, 9.72, 33.81], [0.97, 9.72, 31.65], [2.91, 7.84, 31.64], [2.9, 9.71, 29.49], [0.97, 7.84, 29.55], [2.94, 7.89, 27.34], [0.96, 9.7, 27.32], [0.76, 11.61, 25.19], [2.87, 9.69, 25.2], [2.91, 4.08, 35.93], [0.97, 5.96, 35.92], [0.97, 4.07, 33.73], [2.92, 5.96, 33.81], [0.97, 5.96, 31.65], [2.91, 4.08, 31.64], [2.92, 5.96, 29.48], [0.98, 4.07, 29.55], [2.97, 4.01, 27.36], [1.08, 5.97, 27.4], [1.09, 7.81, 25.17], [3.12, 5.97, 25.53], [2.91, 0.32, 35.93], [0.97, 2.2, 35.92], [0.97, 0.32, 33.73], [2.92, 2.2, 33.81], [0.97, 2.2, 31.65], [2.91, 0.32, 31.64], [2.92, 2.19, 29.49], [0.97, 0.33, 29.55], [2.89, 0.38, 27.34], [0.98, 2.18, 27.32], [1.19, 4.1, 25.19], [2.97, 2.18, 25.21], [2.91, 11.6, 35.93], [0.97, 13.48, 35.92], [0.97, 11.59, 33.73], [2.92, 13.47, 33.81], [0.97, 13.48, 31.65], [2.91, 11.6, 31.64], [2.9, 13.47, 29.48], [0.96, 11.59, 29.55], [2.86, 11.53, 27.36], [0.86, 13.49, 27.4], [0.85, 0.29, 25.17], [2.71, 13.49, 25.53]], "relaxed_positions_A": [[3.89, 3.27, 7.27], [1.94, 2.3, 7.81], [0.0, 14.96, 7.81], [3.89, 5.28, 8.2], [1.95, 4.32, 8.88], [1.95, 1.73, 9.97], [3.89, 0.71, 10.62], [3.89, 6.01, 10.85], [1.95, 3.78, 11.02], [0.0, 2.79, 11.67], [3.89, 0.25, 12.82], [0.0, 6.73, 13.56], [1.95, 4.53, 13.71], [3.89, 2.34, 13.87], [1.95, 1.3, 14.6], [3.89, 6.26, 15.83], [1.95, 5.21, 16.57], [3.89, 3.02, 16.73], [1.95, 0.83, 16.88], [1.95, 7.3, 17.62], [1.88, 4.76, 18.84], [3.82, 3.71, 19.56], [1.93, 1.51, 19.74], [1.86, 6.85, 19.89], [3.8, 5.82, 20.59], [3.72, 3.23, 21.8], [1.8, 2.22, 22.57], [0.29, 14.97, 22.88], [3.56, 5.33, 22.85], [1.58, 4.28, 23.58], [1.95, 10.79, 7.27], [3.89, 9.81, 7.81], [1.95, 7.44, 7.81], [1.95, 12.8, 8.2], [3.89, 11.84, 8.88], [0.0, 9.25, 9.97], [1.95, 8.23, 10.62], [1.94, 13.53, 10.85], [0.0, 11.3, 11.02], [1.95, 10.31, 11.67], [1.95, 7.77, 12.82], [1.95, 14.24, 13.56], [0.0, 12.05, 13.71], [1.95, 9.86, 13.87], [0.0, 8.82, 14.6], [1.95, 13.78, 15.83], [0.0, 12.73, 16.57], [1.95, 10.54, 16.73], [3.89, 8.35, 16.88], [0.0, 14.82, 17.62], [0.07, 12.27, 18.84], [2.01, 11.23, 19.56], [0.01, 9.03, 19.74], [0.08, 14.36, 19.89], [2.04, 13.33, 20.59], [2.12, 10.75, 21.8], [0.14, 9.73, 22.57], [1.66, 7.46, 22.88], [2.28, 12.85, 22.85], [0.37, 11.8, 23.58], [2.92, 7.81, 36.29], [0.97, 9.69, 36.28], [0.97, 7.8, 34.08], [2.92, 9.68, 34.16], [0.97, 9.68, 32.0], [2.92, 7.8, 32.0], [2.91, 9.69, 29.8], [0.97, 7.81, 29.89], [2.93, 7.86, 27.67], [0.94, 9.67, 27.63], [0.74, 11.54, 25.45], [2.85, 9.65, 25.47], [2.92, 4.05, 36.29], [0.97, 5.93, 36.28], [0.97, 4.04, 34.08], [2.92, 5.92, 34.16], [0.97, 5.93, 32.0], [2.92, 4.05, 32.0], [2.93, 5.92, 29.83], [0.98, 4.04, 29.88], [2.96, 3.99, 27.7], [1.08, 5.95, 27.71], [1.08, 7.8, 25.44], [3.12, 5.91, 25.83], [2.92, 0.29, 36.29], [0.97, 2.17, 36.28], [0.97, 0.28, 34.08], [2.92, 2.16, 34.16], [0.97, 2.17, 32.0], [2.92, 0.29, 32.0], [2.93, 2.17, 29.8], [0.97, 0.29, 29.89], [2.91, 0.34, 27.67], [1.0, 2.15, 27.63], [1.21, 4.02, 25.45], [2.99, 2.13, 25.47], [2.92, 11.57, 36.29], [0.97, 13.45, 36.28], [0.97, 11.56, 34.08], [2.92, 13.44, 34.16], [0.97, 13.44, 32.0], [2.92, 11.56, 32.0], [2.91, 13.44, 29.82], [0.96, 11.56, 29.88], [2.87, 11.51, 27.7], [0.87, 13.46, 27.71], [0.86, 0.28, 25.44], [2.72, 13.43, 25.83]], "largest_force_eV_per_A": 0.006}, "run_times": ["structure search with the learned potential PET-MAD and D3 (108 atoms): 158 s on 16 vCPUs (AMD EPYC).", "r²SCAN+rVV10 potentials and edges of a bulk crystal in our DFT code (5 atoms): 7 s on 16 vCPUs (AMD EPYC).", "HSE06 band edges of a bulk crystal in our DFT code (5 atoms): 22 s on 16 vCPUs (AMD EPYC).", "r²SCAN+rVV10 relaxation of a slab in our DFT code, 5 runs (48 to 108 atoms): 80 to 791 s each on 16 vCPUs (Intel Xeon).", "r²SCAN+rVV10 single point of a slab in our DFT code, 5 runs (48 to 108 atoms): 37 to 200 s each on 16 vCPUs (Intel Xeon)."]}